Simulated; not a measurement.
{"property": "local vibrational modes of a defect", "host": "zinc-blende InP", "formula": "InP", "defect": "P on a site of In", "symbol": "P_In", "charge": "+2", "space_group_of_the_host": "F-43m", "series": ["Local modes of an atom on a site of In in zinc-blende InP", "Local modes of P_In in zinc-blende InP, by charge", "Local modes of P_In(+2) across hosts"], "method": "Every value is calculated by DFT, and not measured, in the plane-wave PAW program VASP 6.6.1, and is in the meta-GGA r²SCAN unless it's under another method's name. The cell has 64 sites, on the lattice of r²SCAN in our DFT code, with a shifted 2×2×2 k-mesh, a cutoff of 500 eV and the PAW files In_d and P_GW. Its charge has a uniform background, and its forces no correction for that. Each run began with a rough one in PBEsol, from neutral atoms, whose mismatch in charge can set off a BRMIX warning there. The form and spin that it starts from were the lowest at this charge in HSE06, in a search of many sites, shapes and spins in our DFT code, on an earlier build, in which this charge is stable for some Fermi levels. That leaves out states whose carrier spreads into the host's bands. Such a search misses a lower form in about 4% of cases. r²SCAN relaxed that start, and moved the light atom (P#1) by ±0.02 Å along three axes. The other force constants began as the perfect supercell's in r²SCAN, with guessed springs for new bonds. Those that a local mode needs were then calculated, by further moves along it, until at least 95% of it lay along calculated moves. That analysis is by our own code. To compare methods, r²SCAN, the screened hybrid HSE06 and the GGAs PBEsol and RPBE were each set to relax the defect in a cell of 64 sites with one k-point, and to move it there along the highest of those modes, up to three (only the highest of a degenerate set), allowing for a small change in their shape. All keep that one lattice. Each method's own would change its values. There is no dispersion term, spin–orbit coupling, temperature or zero-point expansion of the lattice.", "lab_check": "For modes of heavier atoms, r²SCAN passed a check against 45 measured lines in semiconductors, with none in an oxide. It found no mode for one. Its harmonic values of the rest were 2.0% off on average and 9% at worst, and its changes between defects in one host were 8% off, with the right sign in 269 of the 270 that were over 3%. HSE06 was about 2% off, and PBEsol and RPBE 3 to 4% too low. Over both H and heavier atoms, 45 isotope shifts were 4.6% off. Most of the measured lines were read in abstracts, reviews and tables, and no mode in a gap of the host's bands was among them.", "known_error": "No larger cell was tried in this host. In silicon, a cell of this size with this k-mesh mostly gave wavenumbers up to 3% lower than one of 216 sites, and another structure for H beside Pt or Ag. Harder PAW files at 950 eV changed 115 defects' modes by 0.5% on average and 7% at most. Moving every atom changed three defects' by at most 0.2%. A mode near a band's edge can count as local in one cell and not in another, and one can be missed if it's weakly localised, above all in a gap, or if it lies mostly on a displaced neighbour. Under 1,000 cm⁻¹ HSE06's values, which come from its forces, are now and then rough. ", "definitions": "A local mode here lies outside the perfect crystal's phonon bands (over 1% above their top, or in a gap and 2.5% clear of them), and has at least 30% of its kinetic energy on the light atoms and their neighbours. The defect's other atoms may have modes of their own, which are given apart, and only where they were calculated and lie over 2% above the bands. The point group is that of the atoms within about 3 Å of the defect, to 0.05 Å. Modes that it makes degenerate are given as one, at their mean, since the cell's shape and its k-points can split them, and can lower the point group too. Wavenumbers are harmonic unless they're called anharmonic, and are for each element's commonest isotope. Whether a mode shows in infrared absorption or Raman scattering isn't calculated. A light atom's force constants and own wavenumbers are with every other atom held, along its three principal axes, and aren't lines of a spectrum. Its quartiles are those of the wavenumbers among which its kinetic energy along that axis is shared once all atoms move. Inside the host's bands these are rough, since they rest mostly on the perfect crystal's force constants, and are no sharp lines. A small v is a vacancy.", "notes": ["In the run with a net spin of 2 μB the energy stopped changing before the density was self-consistent, so that energy is rough.", "It may have further local modes, whose calculation didn't settle."], "structure_in_r²SCAN": {"shape": "One P lies on a 4-fold site of In, with 4 P at 2.27 Å.", "point_group": "Td", "atoms_Å": {"P#1": "0.000 0.000 0.000", "P#2": "-1.308 -1.309 1.307", "P#3": "1.308 1.308 1.308", "P#4": "1.308 -1.308 -1.309", "P#5": "-1.307 1.308 -1.309"}, "largest_force_left_eV/Å": 0.009}, "electrons_in_r²SCAN": {"net_spin_μB": 0, "least_gap_within_one_spin_at_the_k_point_eV": 1.33, "energies_of_other_net_spins_above_it_unrelaxed_with_64_sites_and_one_k_point_eV": {"2 μB": 1.3}}, "top_of_the_host's_phonon_bands_in_r²SCAN": "341 cm⁻¹, from the force constants of a perfect cell of 216 sites. Those lack the long-range field of the longest longitudinal optical waves, which may lie higher, or in a gap. Without that field a gap among the optical bands can also close, and a mode in it then isn't listed.", "local_modes": [{"r²SCAN_wavenumber_cm⁻¹": 380, "degeneracy": 3, "split_in_this_cell_into_cm⁻¹": [381, 380, 380], "lies": "11% above the host's phonon bands", "shares_of_its_kinetic_energy": {"P#1": 0.61, "P#3": 0.08, "P#4": 0.08, "P#2": 0.08, "P#5": 0.08}, "by_method_with_64_sites_and_one_k_point_cm⁻¹": {"r²SCAN": 384, "HSE06": 402, "PBEsol": 373, "RPBE": 383, "r²SCAN with harder PAW files at 950 eV": 381}, "methods'_range_as_%_of_their_mean": 7.4}, {"r²SCAN_wavenumber_cm⁻¹": 258, "degeneracy": 3, "split_in_this_cell_into_cm⁻¹": [259, 258, 257], "lies": "in the gap between the host's phonon bands, from 179 to 295 cm⁻¹", "motion": "It's mostly a motion of other atoms, with under a tenth of its kinetic energy on P#1.", "shares_of_its_kinetic_energy": {"P#4": 0.23, "P#5": 0.23, "P#2": 0.23, "P#3": 0.23}, "by_method_with_64_sites_and_one_k_point_cm⁻¹": {"r²SCAN": 257, "HSE06": 261, "PBEsol": 250, "RPBE": 258, "r²SCAN with harder PAW files at 950 eV": 260}, "methods'_range_as_%_of_their_mean": 4.3}], "light_atoms_in_r²SCAN": [{"atom": "P#1", "neighbours_Å": {"P#2": 2.265, "P#3": 2.265, "P#4": 2.265, "P#5": 2.265}, "principal_axes": [{"axis": "0.58 0.79 0.20", "force_constant_eV/Å²": 11.6, "own_wavenumber_cm⁻¹": 320, "quartiles_cm⁻¹": [190, 380, 380]}, {"axis": "0.30 0.02 -0.95", "force_constant_eV/Å²": 11.6, "own_wavenumber_cm⁻¹": 320, "quartiles_cm⁻¹": [190, 380, 380]}, {"axis": "0.76 -0.61 0.22", "force_constant_eV/Å²": 11.6, "own_wavenumber_cm⁻¹": 320, "quartiles_cm⁻¹": [190, 380, 380]}]}], "bonds_by_method_with_64_sites_and_one_k_point_Å": {"mean from P#1 to P#2, P#3, P#4 and P#5": {"r²SCAN": 2.266, "HSE06": 2.264, "PBEsol": 2.273, "RPBE": 2.265, "r²SCAN with harder PAW files at 950 eV": 2.264}}, "host_crystal": {"primitive_cell_Å": ["2.9534 -2.9534 0.0000", "-2.9534 0.0000 -2.9533", "2.9534 2.9534 0.0000"], "supercell_matrices": {"64 sites": [[-2, -4, -2], [-2, 0, 2], [-2, 0, -2]]}}, "run_times": ["r²SCAN relaxation, force constants and local modes, in VASP, in the small cell, on a 2×2×2 k-mesh (64 atoms): 9,394 s on 32 vCPUs (Intel Xeon).", "r²SCAN relaxation and displacements, in VASP, in the small cell (64 atoms): 821 s on 16 vCPUs (Intel Xeon).", "HSE06 relaxation and displacements, in VASP, in the small cell (64 atoms): 2,576 s on 32 vCPUs (AMD EPYC).", "PBEsol relaxation and displacements, in VASP, in the small cell (64 atoms): 269 s on 16 vCPUs (AMD EPYC).", "RPBE relaxation and displacements, in VASP, in the small cell (64 atoms): 219 s on 16 vCPUs (AMD EPYC).", "r²SCAN relaxation and displacements, in VASP, in the small cell, with harder PAW files at 950 eV (64 atoms): 2,204 s on 16 vCPUs (AMD EPYC).", "r²SCAN single point at another spin, in VASP, in the small cell (64 atoms): 273 s on 16 vCPUs (AMD EPYC)."]}